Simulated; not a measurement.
{"series": "Local modes of N_S–N_S(0) across hosts", "what_changes": "the host", "about": "These values are gathered from the members' own records, and the series may have further members that aren't given here. A pair of members is compared in the methods that have both. The methods disagree on it if two put it in opposite orders, each by more than any stated margin, and it's otherwise too close to tell if one is within that margin. Signs are counted likewise. A percentage is null where the mean size is within the margin. Agreement between methods doesn't show that they're right.", "quantities": [{"quantity": "the harmonic wavenumber of the highest local vibrational mode of the defect's light atoms and their neighbours, in cm⁻¹", "methods_and_checks": ["Plane-wave PAW DFT in VASP, by finite displacements, in cells of 64 to 224 sites. Each method relaxes the defect itself, on one fixed lattice. A mode counts as local only outside the host's phonon bands, so a defect with none may still vibrate faster than one whose mode lies in a gap between them. Another method's value is for the mode that is highest in r²SCAN, though it may not be that method's own highest. It's r²SCAN's value times their ratio, which may be from a smaller cell or fewer k-points. A small v is a vacancy. For modes of heavier atoms, r²SCAN passed a check against 45 measured lines in semiconductors, with none in an oxide. It found no mode for one. Its harmonic values of the rest were 2.0% off on average and 9% at worst, and its changes between defects in one host were 8% off, with the right sign in 269 of the 270 that were over 3%. HSE06 was about 2% off, and PBEsol and RPBE 3 to 4% too low."], "members": [{"member": "bulk 2H-MoS₂", "note": "In r²SCAN it lies 60% above the host's phonon bands. The light atom with the largest share is N (48%), which is nearest to N at 1.52 Å and Mo at 2.03 Å. Its form may be metastable in r²SCAN.", "r²SCAN": 761.0, "HSE06": 833.0, "PBEsol": 789.0, "RPBE": 731.0}, {"member": "bulk 2H-WS₂", "note": "In r²SCAN it lies 40% above the host's phonon bands. The light atom with the largest share is N (47%), which is nearest to W at 2.01 Å and W at 2.01 Å.", "r²SCAN": 629.0, "HSE06": 641.0, "PBEsol": 616.0, "RPBE": 608.0}], "agreement": {"margin": 10.0, "all methods": {"on_each_member's_sign": {"agree": 2, "disagree": 0}, "on_each_pair's_order": {"agree": 1, "disagree": 0}}, "HSE06 against r²SCAN": {"on_each_member's_sign": {"agree": 2, "disagree": 0}, "on_each_pair's_order": {"agree": 1, "disagree": 0}, "mean_difference": 42.0, "mean_absolute_difference_as_percent_of_the_mean_size": 6.0, "mean_absolute_difference_in_changes_between_members_as_percent_of_their_mean_size": 45.5}, "PBEsol against r²SCAN": {"on_each_member's_sign": {"agree": 2, "disagree": 0}, "on_each_pair's_order": {"agree": 1, "disagree": 0}, "mean_difference": 7.5, "mean_absolute_difference_as_percent_of_the_mean_size": 2.9, "mean_absolute_difference_in_changes_between_members_as_percent_of_their_mean_size": 31.1}, "RPBE against r²SCAN": {"on_each_member's_sign": {"agree": 2, "disagree": 0}, "on_each_pair's_order": {"agree": 1, "disagree": 0}, "mean_difference": -25.5, "mean_absolute_difference_as_percent_of_the_mean_size": 3.7, "mean_absolute_difference_in_changes_between_members_as_percent_of_their_mean_size": 6.8}}}]}